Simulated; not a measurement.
{"formula": "Fe9Rh7", "space_group": "Pm-3m", "property": "plasma frequency and Fermi velocity", "method": {"name": "r²SCAN", "program": "The DFT code and BoltzTraP2 26.3.1", "known_error": "In our tests on 28 metals, its plasma frequencies missed the measured ones by 13% in the median and were mostly too high, most of all in the magnets Fe and FeSn, at 1.7 and 2.6 times the measured."}, "notes": ["BoltzTraP2 interpolated the bands from 56 irreducible k-points. The sums over the Fermi surface are at 300 K, without spin–orbit coupling. The plasma frequency is Drude's, unscreened. All electrons are taken to have one mean free path λ, which isn't calculated. Correlations that make electrons heavier are left out.", "These are the figures of the magnetic order that is given, and can change much with that order.", "The remaining notes are on the crystal's structure and ground state.", "r²SCAN can give a metal moments that are too large, or that the real one lacks, and can choose the wrong order."], "caution": "The crystal's structure or ground state is in some doubt; see the notes after the results.", "structure": {"cell": {"a": 5.96}, "sites": [["Fe", "1a", 0, 0, 0], ["Fe", "8g", 0.2473, 0.2473, 0.2473], ["Rh", "1b", 0.5, 0.5, 0.5], ["Rh", "3c", 0, 0.5, 0.5], ["Rh", "3d", 0.5, 0, 0]], "relaxed_in": "r²SCAN", "starting_structure": "a guess, made by putting other elements into another crystal's structure, and relaxing or resizing it with learned potentials"}, "values": {"plasma_frequency_eV": 5.07, "rms_fermi_velocity_1e5_m_per_s": 4.53, "resistivity_times_mean_free_path_1e-16_ohm_m2": 12.5, "spin_polarisation_of_current_percent": 59}, "ground_state": {"method": "r²SCAN", "program": "dft", "energy_above_hull_meV_per_atom": 0, "magnetic_order": "ferromagnetic"}, "notes_on_the_results": {"notes": ["The mean plasma frequency is 4.52 eV for the majority spin and 2.30 eV for the minority spin, which add in squares. In these sums the two spins have 0.08 and 0.55 states per eV and atom, with root-mean-square velocities of 11.3 and 2.20 × 10⁵ m/s. With one relaxation time, the current's spin polarisation is 59%, in favour of the majority spin.", "The remaining notes are on the crystal's structure and ground state.", "The ground state leaves out spin–orbit coupling, which is strong on Rh, and can change or remove the moments, and with them the order and any gap."]}, "run_times": {"this_property": ["r²SCAN single point with band energies, 4 runs (16 atoms, 500 k-points, spin-polarised): from 18 s (bands at 28 k-points) to 62 s (bands at 160 k-points) on 16 vCPUs, summing to 2.6 min.", "BoltzTraP2, band interpolation and Boltzmann transport, 2 runs (16 atoms, 26 bands): 27 s (56 irreducible k-points) and 33 s (28 irreducible k-points) on 4 vCPUs (AMD EPYC).", "Together these used 46 vCPU-minutes."]}}